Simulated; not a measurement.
{"material": "A monolayer of CuInP₂S₆, of CuInP₂S₆'s type, at +2% biaxial strain, with 180° walls", "series": ["180° walls in a monolayer of CuInP₂S₆: the biaxial strain changes"], "method": "Plane-wave PAW DFT in VASP, with static nuclei and no spin or spin–orbit coupling, for a free-standing layer. The layer's type of structure is assumed, and it may never have been made in that form. Stripes of the two polarities, with two uncharged walls along the first lattice vector, are relaxed in r²SCAN+rVV10, PBEsol and LDA, each on its own uniform layer's lattice, at 600 eV and 5×2 k-points in the wider cell. The starts aren't shaken, so a wall may be at a minimum or at the top of its barrier to motion, and no reconstruction was searched for. The FFT grids are set by hand, so that compared runs share them, and VASP warns wherever one is under its accurate size.", "definitions": "The cell is hexagonal, with 10 atoms. The polar shift is the height of the mobile ion (Cu or Ag) over the middle of the chalcogens' two planes. A wall's energy is half the stripes' over the uniform layer's in the same cell, per length, and is negative if stripes are preferred. The stripes' stray fields and the layer's bending add to it, so it goes on changing with their width. It's a lone wall's only where the stripes reach nearly the whole uniform shift. Its width is twice the uniform shift over the steepest gradient between rows, and so can't be much under their spacing.", "known_errors": ["These walls weren't checked against measurements. Their energy follows the depth of the polar well, which differs widely between the methods."], "walls that start between two rows of mobile ions, in a period of 2 cells": {"energy_of_a_wall_meV_per_A": {"r²SCAN+rVV10": -9.88, "PBEsol": -8.65, "LDA": -5.81}, "share_of_the_uniform_shift_that_the_stripes_reach": {"r²SCAN+rVV10": 1.03, "PBEsol": 1.03, "LDA": 1.02}, "r²SCAN+rVV10": {"distance_between_walls_A": 5.4, "polar_shift_of_each_row_A": [-1.394, 1.394], "polar_shift_with_no_walls_A": 1.355}}, "walls that start between two rows of mobile ions, in a period of 4 cells": {"energy_of_a_wall_meV_per_A": {"r²SCAN+rVV10": -12.79, "PBEsol": -11.45, "LDA": -7.88}, "width_A": {"r²SCAN+rVV10": 5.4, "PBEsol": 5.3, "LDA": 5.3}, "share_of_the_uniform_shift_that_the_stripes_reach": {"r²SCAN+rVV10": 1.02, "PBEsol": 1.02, "LDA": 1.02}, "r²SCAN+rVV10": {"distance_between_walls_A": 10.8, "polar_shift_of_each_row_A": [-1.371, 1.378, 1.372, -1.378], "polar_shift_with_no_walls_A": 1.355}}, "methods_agree_on_its_energy's_sign": "yes", "r²SCAN+rVV10_structure_of_the_wider_stripes_with_walls_between_two_rows_of_mobile_ions": {"cell_A": [[5.3766, -3.1042, 0.0], [21.5063, 12.4167, 0.0], [0.0, 0.0, 18.0]], "fractional_positions": {"Cu": "0.3364 0.0815 0.4256; 0.3328 0.3350 0.5804; 0.3375 0.5815 0.5744; 0.3270 0.8350 0.4196", "In": "0.6579 0.1662 0.5085; 0.6724 0.4161 0.4899; 0.6775 0.6662 0.4915; 0.6631 0.9161 0.5101", "P": "0.9949 0.9998 0.5620; 0.9964 0.0001 0.4385; 0.0060 0.2512 0.5671; 0.0098 0.2490 0.4435; 0.0033 0.5001 0.5615; 0.0060 0.4998 0.4380; 0.9944 0.7490 0.5565; 0.9893 0.7512 0.4329", "S": "0.9954 0.0783 0.5918; 0.6893 0.0820 0.4055; 0.6768 0.0011 0.5905; 0.9715 0.9241 0.4050; 0.3066 0.9205 0.5912; 0.3255 0.9943 0.4058; 0.9756 0.3356 0.5951; 0.6949 0.3253 0.4102; 0.6920 0.2482 0.6003; 0.9853 0.1712 0.4144; 0.3151 0.1754 0.6026; 0.3293 0.2450 0.4136; 0.9827 0.5820 0.5945; 0.6913 0.5783 0.4082; 0.6971 0.4943 0.5942; 0.0115 0.4205 0.4088; 0.3319 0.4241 0.5950; 0.3188 0.5011 0.4095; 0.0040 0.8253 0.5898; 0.6819 0.8356 0.4049; 0.6906 0.7450 0.5864; 0.9832 0.6754 0.3974; 0.3298 0.6712 0.5856; 0.3153 0.7482 0.3997"}}, "run_times": ["r²SCAN+rVV10 relaxation in VASP, 8 runs (10 to 40 atoms): 381 to 9,484 s each on 32 vCPUs (AMD EPYC, Intel Xeon).", "r²SCAN+rVV10 relaxation in VASP, 2 runs (10 atoms): 433 to 1,037 s each on 16 vCPUs (AMD EPYC, Intel Xeon).", "PBEsol relaxation in VASP, 2 runs (10 atoms): 445 to 554 s each on 8 vCPUs (AMD EPYC).", "PBEsol relaxation in VASP (10 atoms): 673 s on 16 vCPUs (Intel Xeon).", "PBEsol relaxation in VASP, 5 runs (20 to 40 atoms): 116 to 4,347 s each on 32 vCPUs (AMD EPYC, Intel Xeon).", "LDA relaxation in VASP, 2 runs (10 atoms): 374 to 532 s each on 8 vCPUs (AMD EPYC).", "LDA relaxation in VASP, 3 runs (10 to 20 atoms): 343 to 1,626 s each on 16 vCPUs (AMD EPYC).", "LDA relaxation in VASP, 3 runs (40 atoms): 770 to 3,590 s each on 32 vCPUs (AMD EPYC, Intel Xeon)."]}